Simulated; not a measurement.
{"formula": "VSe2Br2", "space_group": "P-1", "property": "effective masses", "method": {"name": "r²SCAN+rVV10 without spin–orbit coupling or phonons, as the bare bands' conductivity masses, averaged over each edge's carriers at 300 K", "program": "The DFT code and BoltzTraP2 26.3.1"}, "notes": ["A carrier's mass is the harmonic mean over directions.", "The distance to the next band is the least at one k-point, among the states within 0.1 eV of the edge.", "The moments are held in their order, which a real crystal may have lost at 300 K. Another order, even of nearly the same energy, can halve or double a heavy mass.", "Coordinates of k are in the reciprocal axes of the conventional cell.", "The remaining notes are on the crystal's structure and ground state.", "Without a U, the gap in r²SCAN+rVV10 of a compound with moments on an open d shell can be several times too narrow.", "r²SCAN+rVV10 can choose the wrong magnetic order, or give one to a crystal that really has none."], "caution": "Some of these results are doubtful; see the notes after them.", "values": {"electron_mass_mₑ": 6.0, "electron_masses_by_direction_mₑ": {"at 24° from a": 3.5, "at 16° from the normal to the ac plane": 6.6, "at 16° from c": 15}, "electron_mass_within_layers_mₑ": 5.2, "electron_density_of_states_mass_mₑ": 8.2, "effective_density_of_conduction_states_at_300_K_per_cm3": 5.9e+20, "conduction_bottom_at": "near k = (−0.33, 0.24, 0.26)", "distance_to_the_next_conduction_band_of_its_spin_eV": 0.04, "hole_mass_mₑ": 1.8, "hole_masses_by_direction_mₑ": {"at 22° from [1−11]": 1.2, "at 7° from [11−1]": 1.9, "at 19° from [011]": 3.2}, "hole_mass_within_layers_mₑ": 1.6, "hole_density_of_states_mass_mₑ": 1.8, "effective_density_of_valence_states_at_300_K_per_cm3": 6.1e+19, "valence_top_at": "zone-boundary point k = (0.5, 0.5, 0)", "distance_to_the_next_valence_band_of_its_spin_eV": 0.22}, "structure": {"cell": {"a": 6.571, "b": 6.746, "c": 7.171, "alpha": 67.79, "beta": 69.13, "gamma": 60.93}, "sites": [["V", "2i", 0.136, 0.2246, 0.0012], ["Se", "2i", 0.0815, 0.5869, 0.6877], ["Se", "2i", 0.2512, 0.4661, 0.1168], ["Br", "2i", 0.1649, 0.9884, 0.7693], ["Br", "2i", 0.4147, 0.8572, 0.2319]], "relaxed_in": "r²SCAN+rVV10", "starting_structure": "a guess, made by putting other elements into another crystal's structure, and relaxing or resizing it with learned potentials"}, "ground_state": {"method": "r²SCAN+rVV10", "program": "dft", "energy_above_hull_meV_per_atom": 68, "magnetic_order": "antiferromagnetic"}, "notes_on_the_results": {"notes": ["HSE06 puts the conduction bottom at zone-boundary point k = (0.5, 0.5, 0.5), so the electrons' masses may differ from these.", "The gap of these bands, 1.22 eV, is well under HSE06's, 2.10, but HSE06 can overstate the gaps of such compounds, so either may be the nearer.", "The remaining notes are on the crystal's structure and ground state.", "Against the structure on which the magnetic orders were first compared, the lowest one's relaxation strains the crystal by up to 1.1% and shifts atoms by up to 0.05 Å."], "on_the_method": {"known_error": "We have no test on magnets or on bands as narrow as its electrons', whose masses depend strongly on the functional, and whose real carriers often hop as small polarons."}}, "run_times": {"this_property": ["r²SCAN+rVV10 single point with band energies, 6 runs (10 atoms, 180 k-points, spin-polarised): from 25 s (bands at 285 k-points) to 61 s (bands at 320 k-points) on 16 vCPUs, summing to 4.3 min.", "BoltzTraP2, band interpolation and Boltzmann transport (10 atoms, 10 bands, 595 irreducible k-points): 11 s on 4 vCPUs (Intel Xeon).", "Together these used 70 vCPU-minutes."]}}